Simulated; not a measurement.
{"formula": "Fr2RbScI6", "space_group": "Fm-3m", "property": "band gap", "method": {"name": "HSE06, without phonons or spin–orbit coupling, but for the values that name the coupling", "program": "dft", "known_error": "In our tests on 150 semiconductors to which it gave 1 to 4 eV, HSE06 missed the measured gap by 0.3 eV on average, and was up to about 1 eV too narrow in ionic ones."}, "notes": ["The change that spin–orbit coupling makes to the gap is from HSE06 made self-consistent with it.", "In our tests on 16 gaps under 4 eV, HSE06 with the coupling was 0.2 eV narrower than measured on average, and it can be 1 eV narrower in an ionic crystal.", "The remaining notes are on the crystal's structure and ground state.", "Nearly all the compounds of Fr from which the hull is built are copies of like elements' compounds, so a missing competing phase is likelier than usual."], "structure": {"cell": {"a": 12.487}, "sites": [["Fr", "8c", 0.25, 0.25, 0.25], ["Rb", "4a", 0, 0, 0], ["Sc", "4b", 0.5, 0.5, 0.5], ["I", "24e", 0.2705, 0, 0]], "relaxed_in": "r²SCAN+rVV10", "starting_structure": "a guess, made by putting other elements into another crystal's structure, with its cell estimated from like compounds, by learned potentials and a fit to DFT's volumes"}, "values": {"band_gap_eV": 3.6, "gap_type": "indirect, but nearly direct", "valence_top_at": "Γ", "conduction_bottom_at": "X", "least_direct_gap_eV": 3.61, "least_direct_gap_at": "X", "band_gap_with_spin_orbit_eV": 3.39, "gap_type_with_spin_orbit": "indirect", "least_direct_gap_with_spin_orbit_eV": 3.43}, "ground_state": {"method": "r²SCAN+rVV10", "program": "dft", "energy_above_hull_meV_per_atom": 50, "band_gap_eV": 2.77, "band_gap_with_spin_orbit_eV": 2.59, "magnetic_order": "none"}, "run_times": {"this_property": ["HSE06 single point with band energies (10 atoms, 3×3×3 k-mesh, bands at 3 k-points): 18 s on 32 vCPUs (Intel Xeon).", "HSE06 single point (10 atoms, 2×2×2 k-mesh): 6 s on 16 vCPUs (Intel Xeon).", "HSE06+SOC single point (10 atoms, 2×2×2 k-mesh): 2.9 min on 32 vCPUs (Intel Xeon).", "Together these used 1.7 vCPU-hours."]}}